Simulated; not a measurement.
{"formula": "Zr3MoRh2", "space_group": "P-3m1", "property": "Bader charges", "method": {"name": "r²SCAN, with Bader's analysis of the density", "program": "our DFT code", "known_error": "In our tests on over 100 crystals, our DFT code's and VASP's mean charges of an element differed by 0.01 e in the median, and by about 0.3 e at most, in perchlorates, where our DFT code's match a calculation with all the electrons."}, "notes": ["Sites are numbered by element in the order of the structure's list, and are given only where an element's atoms differ by 0.05 e or more.", "A Bader charge is not an oxidation state: in a salt it's usually smaller, and in an alloy it also counts how the atoms share the space.", "Our own script averages the atoms' charges, and gives any maximum of the density on a bond between two like atoms of a non-metal or metalloid to those atoms.", "Electrons between the atoms, as in an electride, count as an atom's unless the density has a maximum there."], "values": {"mean_charges_e": {"Zr": 1.43, "Mo": -1.04, "Rh": -1.63}, "charges_of_unlike_sites_e": {"Zr1": 1.4, "Zr2": 1.37, "Zr3": 1.53, "Rh1": -1.79, "Rh2": -1.54, "Rh3": -1.6}, "mean_basin_volumes_Å3": {"Zr": 13.8, "Mo": 21.3, "Rh": 22.1}}, "structure": {"cell": {"a": 4.66, "c": 11.36}, "sites": [["Zr", "2c", 0, 0, 0.248], ["Zr", "2d", "1/3", "2/3", 0.0831], ["Zr", "2d", "1/3", "2/3", 0.5852], ["Mo", "2d", "1/3", "2/3", 0.8294], ["Rh", "1a", 0, 0, 0], ["Rh", "1b", 0, 0, 0.5], ["Rh", "2d", "1/3", "2/3", 0.3373]], "relaxed_in": "r²SCAN", "starting_structure": "a guess, made by putting other elements into another crystal's structure, and relaxing or resizing it with learned potentials"}, "ground_state": {"method": "r²SCAN", "program": "our DFT code", "energy_above_hull_meV_per_atom": 13, "magnetic_order": "none"}, "run_times": {"this_property": ["Our DFT code, r²SCAN single point with Bader charges (12 atoms, 540 k-points): 51 s on 4 vCPUs (Intel Xeon)."]}}